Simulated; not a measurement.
{"reaction": "SnCl2 + GeH2 → Sn(GeH2Cl)Cl", "what": "Insertion in the gas: GeH2 inserts into the Sn–Cl bond.", "about": "One reaction of two uncharged molecules in the gas. The first is a precursor for atomic layer or chemical vapour deposition, a fragment of one or the product of its earlier exchanges, and the other a co-reactant, etchant, by-product or radical that it may meet. Such reactions run where doses overlap, and are only analogues of those on a surface. The reaction was listed by rule, so the same pair may react faster in another way, and its molecules may never have been made. Each is taken as a monomer, though some, such as BH3 and many of Al's, dimerise. Formulas show which atoms are joined, and no multiple bonds.", "method": {"program": "PySCF 2.15.1, in Gaussian basis sets with density fitting. Elements beyond Kr have scalar-relativistic core potentials, and lighter ones no relativity.", "search": "The learned potential OrbMol-v2 searched each molecule's shapes, conformers and spins. It sought the path from random guesses with the bonds half made, and by drawing the free molecules together, and followed each saddle down on both sides. Isomers of one complex are taken to interconvert freely.", "structures": "The lowest few forms of each molecule and the lowest path's saddles were relaxed in ωB97X-D3(BJ), in def2-TZVP with def2-SVP on C and H. So were that path's intermediates, and the reactants' complex and the deepest one where the potential binds them by over 34 kJ/mol, in one whole spin. That functional also gave the harmonic vibrations (by finite differences), the dipoles, the Mayer bond orders and the Hirshfeld charges, whose free atoms are spherical, spin-restricted Hartree–Fock ones.", "energies": "Single points on those structures in def2-TZVPD, with no counterpoise correction. ωB97M-V is the main method, and each molecule has the spin that is lowest in it. Open shells are unrestricted, and so is a singlet saddle, pair's complex or molecule with a partly filled d shell, where ωB97X-D3(BJ) finds that lower. Those states were tested for stability only in that functional, from which the others start. The d⁰ molecules of Cr, Ru and Os were tested too, unless a doubt says otherwise, but are taken as open shells only where all four functionals prefer that by 8 kJ/mol or more, since exact exchange favours it. Other singlet molecules are restricted and untested. r²SCAN has no exact exchange, and usually puts barriers too low. Spin–orbit coupling is left out, but for the levels of free O, OH and halogen atoms, which are from separate first-order PBE0 runs in our DFT code.", "CCSD(T)": "On restricted Hartree–Fock orbitals with a frozen core, in def2-TZVPP, plus MP2's change on going to def2-QZVPP. It isn't extrapolated to a complete basis. Transition metals' outer s and p shells, and the d shells of Ga to Br and In to I, are correlated in these valence bases with no counterpoise correction, which overbinds their saddles and complexes (by up to 26 kJ/mol, or 39%, in a few tests in MP2).", "thermal_terms": "Ideal gases at 1 bar, of rigid rotors with unscaled harmonic vibrations, each in one conformer. The entropy of modes under about 100 cm⁻¹ is damped by Grimme's formula. All the methods share these terms.", "rates": "Transition-state theory from the free reactants over each saddle, with Eckart's tunnelling. That is in series with their meeting, as hard spheres 5 Å across, and with the products' parting, by detailed balance with such a meeting (or for a single product, with its falling apart at kT/h). They're forward rates, in the limit of high pressure, with any complex in a steady state. An error of 10 kJ/mol changes one eightfold at 300 °C. The shared entropies' error can be tenfold too, and isn't in the spread."}, "known_errors": ["Against measurements on small molecules, ωB97M-V missed three of our five marks. Its reaction enthalpies are off by 7 kJ/mol on average (8%) in 27 cases with no transition metal, which passed, and by 20 (24%) in 14 with one, which missed. Its 16 rates of abstraction are off threefold on average, which passed. Its 12 other rates are off twentyfold, and their changes between like cases by 106%, which missed. The worst are its only two of transition metals: Ti(NMe2)4 with NH3 is ten million times too slow, for no known reason, and Fe(CO)4 with H2, which changes spin, 20,000 times too fast. Its 20 activation energies are off by 7 kJ/mol (42%), which missed. In that order CCSD(T), which lacks that Ti case, is off by 6%, 16%, elevenfold, eightfold and 21%. Four more cases have no calculated rate. Nearly all the rates are of silanes and germanes, and none is of Mo, W, Ru, Rh or Ir, nor of an exchange between centres, a silylation, an addition to an oxo or a transfer of O.", "In 47 random cases with a rate, most of them small, a separate search from other random starts gave one over ten times higher in 1 (2%), by 300,000 times, and over ten times lower in 2.", "DFT refines only the potential's lowest saddle for a stage, unless that fails. "], "molecules": {"SnCl2": {"spin": "singlet", "reacting_bonds": ["Sn–Cl 2.35 Å, order 1.01"], "charges_e": ["Sn +0.49"], "dipole_D": 3.31, "symmetry_number": 2}, "GeH2": {"spin": "singlet", "dipole_D": 0.05, "symmetry_number": 2}, "Sn(GeH2Cl)Cl": {"spin": "singlet", "reacting_bonds": ["Sn–Ge 2.63 Å, order 0.81", "Ge–Cl 2.29 Å, order 0.72"], "charges_e": ["Sn +0.31", "Ge +0.17"], "dipole_D": 3.18, "symmetry_number": 1}}, "the_parted_bond_in_the_product": "Sn–Cl 2.73 Å, order 0.41", "reaction_enthalpy_at_298_K_kJ_mol": {"ωB97M-V": -133.0, "PW6B95-D3(BJ)": -141.8, "PBE0-D3(BJ)": -153.3, "r²SCAN-D4": -157.0, "CCSD(T)": -141.1, "range": "24.0 kJ/mol, 17% of their mean size", "signs": "agree"}, "of_which_zero_point_kJ_mol": 13.4, "reaction_entropy_at_298_K_J_mol_K": -149.4, "ωB97M-V_reaction_free_energy_at_1_bar_kJ_mol": {"100 °C": -76.8, "200 °C": -61.4, "300 °C": -46.2, "400 °C": -31.0}, "paths": [{"whole_spin": "singlet", "tries": 64, "path": "The lowest found. A lower one may exist.", "stages": [{"no_barrier": "On the potential the free reactants can fall together into the product with no barrier. ωB97X-D3(BJ) single points at 24 places on that approach, from +0 to -176 kJ/mol over those molecules in their lowest spins, show none over 4 kJ/mol, though one between two of them wouldn't show, and that functional and basis tend to bind more than ωB97M-V does."}], "lowest_complexes_found": [{"what": "the reactants' complex", "enthalpy_over_the_free_reactants_at_298_K_kJ_mol": {"ωB97M-V": -111.9, "PW6B95-D3(BJ)": -123.7, "PBE0-D3(BJ)": -129.3, "r²SCAN-D4": -133.8, "range": "21.9 kJ/mol, 18% of their mean size", "signs": "agree"}, "entropy_at_298_K_J_mol_K": -151.0, "parting": ["Sn–Cl 2.53 Å, order 0.58"], "forming": ["Sn–Ge 3.17 Å, order 0.27", "Ge–Cl 2.41 Å, order 0.55"], "other_bonds_between_the_two": ["Sn–H 2.01 Å, order 0.39"], "charge_on_the_first_reactants_atoms_e": 0.02}]}], "rates": {"no_saddle": "The methods enter only by the reaction's free energy, so their agreement says nothing of the rate's error.", "°C": [100, 200, 300, 400], "log10_rate_constant_cm3_per_molecule_and_s": {"hard spheres": [-9.5, -9.5, -9.4, -9.4]}, "ωB97M-V_log10_chance_per_collision": [0.0, 0.0, 0.0, 0.0], "ωB97M-V_limited_at_300_°C_by": "the reactants' meeting, so this is only a ceiling, and the need to line up can make the real rate far lower"}, "doubts": ["A single product has to lose its energy in collisions, so at a reactor's low pressure the rate can be far lower, or the product may fall apart in another way."], "notes_on_the_results": {"doubts": ["In the product the parted bond is only 0.38 Å longer than it was, so some of it remains, as a bridge or as in a σ complex."]}, "run_times": ["search over shapes, conformers and spins, with the learned potential OrbMol-v2, 3 runs (3 to 6 atoms): 9 to 28 s each on 4 vCPUs (AMD EPYC, Intel Xeon).", "ωB97X-D3(BJ) relaxations and vibrations, and single points in four functionals, in PySCF, 2 runs (3 atoms): 19 to 57 s each on 4 vCPUs (AMD EPYC).", "ωB97X-D3(BJ) relaxations and vibrations, and single points in four functionals, in PySCF (6 atoms): 199 s on 8 vCPUs (AMD EPYC).", "search for a reaction's path, with the learned potential OrbMol-v2 (6 atoms): 98 s on 16 vCPUs (AMD EPYC).", "ωB97X-D3(BJ) single points along a path, in PySCF (6 atoms): 84 s on 8 vCPUs (AMD EPYC).", "ωB97X-D3(BJ) relaxation of a complex, its vibrations, and single points in four functionals, in PySCF (6 atoms): 380 s on 8 vCPUs (AMD EPYC).", "CCSD(T) in a triple-zeta basis, and MP2 in that and a quadruple-zeta one, in PySCF, 2 runs (3 atoms): 7 to 56 s each on 4 vCPUs (AMD EPYC).", "CCSD(T) in a triple-zeta basis, and MP2 in that and a quadruple-zeta one, in PySCF (6 atoms): 260 s on 8 vCPUs (AMD EPYC)."]}